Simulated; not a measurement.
{"property": "how strain changes a point defect's energies", "host": "wurtzite GaN", "formula": "GaN", "defect": "Ge on a site of Ga paired with Mg on a site of Ga", "symbol": "Ge_Ga–Mg_Ga", "method": "Plane-wave PAW DFT, in a supercell of 156 sites with one k-point away from Γ, Gaussian smearing of 0.01 eV and no symmetry, at 0 K and without vibrations, dispersion or spin–orbit coupling. Each charge starts from its own lowest site, structure and spin, which a search of many sites, rebonded shapes and random moves had found in r²SCAN and HSE06, without strain and with an older build. HSE06 relaxed the atoms to 0.005 eV/Å without strain, and to 0.01 at each strain of the series. DD-r²SCAN and r²SCAN each moved the atoms again, without strain. Each method has its own lattice and elastic constants, and its cutoff's middle is 510 eV in HSE06, 570 eV in DD-r²SCAN and 570 eV in r²SCAN. DD-r²SCAN is a dielectric-dependent global hybrid on r²SCAN, whose 18.4% of exact exchange is the inverse of r²SCAN's optical permittivity. G₀W₀ gives only the slope of the host's gap, on r²SCAN's orbitals and lattice and among 6×6×2 k-points, and warned that its gap or screening isn't converged. Each relaxed cell was searched for lower electronic states. A strained one starts from the unstrained structure and magnetic order, so another form may come lower under strain. Dipoles come from the stress less the perfect supercell's, averaged over the defect's own symmetry.", "known_error": "Against measurements, and as a share of their mean size, HSE06 missed the volumes of 12 dopants in Si, Ge, GaAs and diamond by 20% on average, the pressure shifts of 16 levels in Si, Ge, GaAs and InP by 19%, and the traceless dipoles of 6 defects in Si and diamond by 26%, with every clear sign right. Most of those levels' shifts are largely the band's own. No other host was checked, and so no oxide or nitride.", "definitions": "Strain and stress are positive in tension. The conventional cell's a lies along x and its b in the plane of x and y, and tensors are listed as xx, yy, zz, yz, xz and xy. The elastic dipole is minus the formation energy's slope in the strain, with the atoms' chemical potentials fixed. The relaxation volume is that energy's slope in the pressure, where 1 Å³ is 6.24 meV/GPa. It's the crystal's change of volume at a fixed number of sites. An atom's listed neighbours are only its nearest, and may leave out bonds that are over about a tenth longer. Under biaxial strain the crystal is a film on the named plane with a free face, and under uniaxial stress a bar along the named direction with free sides, both by linear elasticity. Slopes are for the printed orientation under each equivalent plane or direction. The series takes at each sign the one that lowers the energy most, as if the defect could turn. The values hold only for the printed form and its copies under the host's symmetry. Any form on an unlike site or along an unlike bond (basal instead of along c, or the reverse) wasn't strained, though it can lie close in energy and have slopes of the other sign.", "notes": [], "host_crystal": {"space_group": "P6_3mc", "a_b_c_Å": {"HSE06": [3.185, 3.185, 5.178], "DD-r²SCAN": [3.171, 3.171, 5.157], "r²SCAN": [3.184, 3.184, 5.184]}, "volume_per_atom_Å3": {"HSE06": 11.37, "DD-r²SCAN": 11.23, "r²SCAN": 11.38}, "bulk_modulus_GPa": {"HSE06": 199, "DD-r²SCAN": 209, "r²SCAN": 196}, "elastic_constants_in_HSE06_GPa": {"C11": 368, "C12": 134, "C13": 96, "C33": 402, "C44": 101, "C66": 117}, "band_gap_eV": {"HSE06": 3.22, "DD-r²SCAN": 3.81, "r²SCAN": 2.37}, "gap_under_pressure_meV_per_GPa": {"HSE06": 38.6, "DD-r²SCAN": 37.6, "r²SCAN": 35.7, "G₀W₀": 46.2}}, "states": [{"charge": 0, "net_spin_μB": 0, "structure_in_HSE06": {"point_group_within_0.1_Å": "1", "in_words": "One Mg has 4 N at 2.02 to 2.08 Å, and lies on a site of Ga, which in the perfect crystal has 4 neighbours at a mean 1.95 Å. One Ge has 4 N at 1.84 to 1.89 Å, and lies on a site of Ga, which in the perfect crystal has 4 neighbours at a mean 1.95 Å.", "nearest_atoms_Å": ["Mg 0.81 1.38 0.00", "Ge -0.81 -1.38 0.00", "N -0.87 0.34 -0.63", "N -2.34 -2.30 -0.60", "N 0.73 -2.27 -0.60", "N -0.80 -1.39 1.89", "N 0.80 3.30 -0.65", "N 2.47 0.41 -0.65", "N 0.80 1.37 2.04"]}, "Bader_charges_and_volumes_in_HSE06": "Mg +1.69 e and 5.0 Å³; Ge +2.11 e and 8.6 Å³; the perfect host's Ga +1.69 e and 9.1 Å³; the perfect host's N -1.69 e and 13.7 Å³", "elastic_dipole_eV": {"HSE06": [2.1, 2.6, 0.8, 0.0, -0.1, 0.4], "DD-r²SCAN": [2.3, 2.8, 1.0, 0.0, -0.1, 0.4], "r²SCAN": [2.3, 2.8, 1.1, 0.0, -0.1, 0.4]}, "relaxation_volume_Å3": {"HSE06": 1.5, "DD-r²SCAN": 1.5, "r²SCAN": 1.7}, "slopes_of_the_formation_energy": {"meV_per_%_of_biaxial_strain": {"(0 0 1)": {"HSE06": -43, "DD-r²SCAN": -46, "r²SCAN": -46}}, "meV_per_%_of_strain_under_uniaxial_stress": {"[1 0 0], [0 1 0]": {"HSE06": -11, "DD-r²SCAN": -12, "r²SCAN": -13}, "[1 1 0]": {"HSE06": -21, "DD-r²SCAN": -22, "r²SCAN": -22}}}}], "agreement_of_the_methods": "Each of the defect's volumes and slopes has 3 methods. Of the 4 that aren't close to zero, they agree on every sign, and their range is a median 7% of the largest size.", "series_in_HSE06": {"hydrostatic_pressure": {"volume_change_%": [-1.5, 0.0, 1.5], "pressure_GPa": [3.09, 0.0, -2.88], "band_gap_eV": [3.341, 3.225, 3.11], "charge_0": {"change_in_formation_energy_meV": [27, 0, -28], "mean_distance_from_Mg_to_its_4_nearest_N_Å": [2.029, 2.042, 2.055], "mean_distance_from_Ge_to_its_4_nearest_N_Å": [1.866, 1.874, 1.882]}}, "biaxial_strain_on_(0 0 1)": {"strain_%": [-2.0, -1.0, 0.0, 1.0, 2.0], "stress_GPa": [-9.77, -4.71, 0.0, 4.37, 8.4], "volume_change_per_unit_strain": 1.52, "band_gap_eV": [3.321, 3.282, 3.225, 3.094, 2.944], "charge_0": {"change_in_formation_energy_meV": [76, 40, 0, -45, -95], "mean_distance_from_Mg_to_its_4_nearest_N_Å": [2.015, 2.028, 2.042, 2.057, 2.072], "mean_distance_from_Ge_to_its_4_nearest_N_Å": [1.859, 1.866, 1.874, 1.882, 1.889]}}, "uniaxial_stress_along_[1 0 0]_unless_another_is_named": {"strain_%": [-1.0, 0.0, 1.0], "stress_GPa": [-3.15, 0.0, 3.02], "volume_change_per_unit_strain": 0.52, "band_gap_eV": [3.206, 3.225, 3.166], "charge_0": {"direction": ["[1 0 0]", null, "[1 1 0]"], "change_in_formation_energy_meV": [10, 0, -22], "mean_distance_from_Mg_to_its_4_nearest_N_Å": [2.038, 2.042, 2.048], "mean_distance_from_Ge_to_its_4_nearest_N_Å": [1.871, 1.874, 1.876]}}}, "run_times": ["HSE06 relaxation and search for lower states of the perfect supercell, in the DFT code (156 atoms): 30 s on one H200.", "HSE06 relaxation and search for lower states, in the DFT code (156 atoms): 30 s on one H100.", "HSE06 relaxations and searches for lower states under strain of the perfect supercell, in the DFT code, 3 runs (156 atoms): 46 to 88 s each on one H200.", "HSE06 relaxations and searches for lower states under strain of the perfect supercell, in the DFT code (156 atoms): 52 s on one H100.", "HSE06 relaxations and searches for lower states under strain, in the DFT code (156 atoms): 183 s on one H100.", "DD-r²SCAN relaxation and search for lower states of the perfect supercell, in the DFT code (156 atoms): 40 s on one H200.", "DD-r²SCAN relaxation and search for lower states, in the DFT code (156 atoms): 38 s on one H100.", "r²SCAN relaxation and search for lower states of the perfect supercell, in the DFT code (156 atoms): 181 s on 8 vCPUs (AMD EPYC).", "r²SCAN relaxation and search for lower states, in the DFT code (156 atoms): 170 s on 8 vCPUs (AMD EPYC 9755)."]}